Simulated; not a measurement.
{"property": "energy of a planar fault in a random alloy", "host": "Ag", "host_structure": "fcc", "alloy": "Ag(1−x)Zn(x) at x = 0.083", "fault": "midpoint of the slip by 1/6[1 1 -2] on (1 1 1)", "series": ["The midpoint of the slip by 1/6[1 1 -2] on (1 1 1) in fcc Ag(1−x)Zn(x)", "The midpoint of the slip by 1/6[1 1 -2] on (1 1 1) in fcc Ag with a guest on a twelfth of the sites of Ag"], "definition": "The energy is the excess over the same cell before it slips, for each unit of area. The midpoint lies at or near the top of the slip's barrier. It's the mean over six planes, each slipped in turn, with no atoms changing places, and so with no segregation. The alloy is taken as random, in the host's structure, and needn't be stable so.", "method": "r²SCAN, with plane waves and PAW, in a leaning periodic cell of 72 atoms with no vacuum, and one fault in its 14 Å. The cell is a special quasirandom one of our own making, with as many guests in each plane, annealed so that their pairs, and the changes in those on slipping, are near a random alloy's. Its volume and atoms were relaxed. After each slip the atoms and the cell's height relaxed again, with each atomic plane's centre held sideways. The plane waves faded out smoothly about a cutoff of 420 eV, with Gaussian smearing of 0.2 eV, and energies are taken to zero width. It was relaxed on 3×3×2 k-points, and its energy is on 6×6×4. The DFT code's search for lower electronic states ran on each final structure, on the coarser mesh, and included magnetic ones. PBEsol and RPBE repeated every slip as single points on r²SCAN's structures, at 330 and 330 eV. The structures were scaled by 0.988 for PBEsol and 1.026 for RPBE, which brings the pure host to that functional's own volume. There is no spin–orbit coupling, and no vibration or temperature. r²SCAN took 3 such cells, from different seeds, and the energy is their mean. The other methods took the first alone, and add r²SCAN's change from that to the mean. The details below are the first's.", "known_errors": "The energy of slip hasn't been checked against measurements. Denser k-meshes moved three metallic alloys' energies by about 2 mJ/m² or less, which is up to a third of a small one. Six pure metals in this short cell were within 3 mJ/m² of their own records, which is 16% for Ag. Dilute cells from different seeds can be alike, and then understate the error. ", "fault_energy_mJ_per_m2": {"r2SCAN": 94.3, "PBEsol": 110, "RPBE": 77.0}, "agreement": "The methods agree on the sign. They span 33, or 35% of their mean size.", "by_cell_r2SCAN_mJ_per_m2": [94.4, 94.4, 94.1], "by_slip_mJ_per_m2": {"r2SCAN": [92.8, 93.5, 99.8, 91.6, 95.0, 93.7], "PBEsol": [108, 107, 116, 108, 111, 109], "RPBE": [76.0, 75.5, 81.3, 75.1, 78.1, 76.2]}, "standard_deviation_of_single_slips_r2SCAN_mJ_per_m2": 2.9, "at_the_fault_r2SCAN": {"on_the_coarser_mesh_mJ_per_m2": 83.4, "expansion_along_the_normal_ang": 0.05, "bonds_across_a_plane": {"Ag–Ag": {"count": 23.5, "mean_ang": 2.903}, "Ag–Zn": {"count": 3.7, "mean_ang": 2.77}, "Zn–Zn": {"count": 0.2, "mean_ang": 2.814}}}, "before_the_slip_r2SCAN": {"a_ang": 4.084, "a_over_the_host's": 0.9949, "bonds_in_the_cell": {"Ag–Ag": {"count": 362.0, "mean_ang": 2.894}, "Ag–Zn": {"count": 68.0, "mean_ang": 2.857}, "Zn–Zn": {"count": 2.0, "mean_ang": 2.889}}, "mean_bader_charges_e": {"Ag": -0.03, "Zn": 0.3}, "cell_ang": [[8.664, -5.002, 0.0], [0.0, 10.004, 0.0], [0.0, 0.0, 14.148]], "atoms_ang": ["Ag 1.448 0.812 1.159", "Ag 2.875 3.361 1.198", "Ag 4.317 0.839 1.157", "Ag 5.782 3.342 1.160", "Ag 7.251 0.884 1.211", "Zn -0.010 8.333 1.175", "Ag 1.409 5.897 1.212", "Ag 2.872 -1.637 1.138", "Ag 4.332 5.855 1.177", "Ag 5.799 -1.655 1.198", "Ag 7.241 -4.195 1.177", "Ag 0.008 3.349 1.177", "Ag 2.871 1.667 3.537", "Ag 4.330 4.170 3.542", "Ag 5.767 1.667 3.537", "Ag 7.255 4.111 3.501", "Zn 0.000 6.669 3.537", "Ag 1.413 -0.890 3.494", "Ag 2.889 6.669 3.537", "Ag 4.330 -0.836 3.532", "Ag 5.800 -3.335 3.537", "Ag 7.255 -0.776 3.573", "Ag 0.009 1.667 3.537", "Ag 1.413 4.224 3.580", "Ag 0.008 -0.014 5.897", "Ag 1.448 2.523 5.915", "Ag 2.875 -0.026 5.876", "Ag 4.317 2.496 5.917", "Ag 5.782 -0.007 5.914", "Ag 7.251 2.451 5.863", "Zn -0.010 5.006 5.899", "Ag 1.409 7.442 5.863", "Ag 2.872 4.972 5.936", "Ag 4.332 -2.520 5.897", "Ag 5.799 4.990 5.876", "Ag 7.241 -2.475 5.897", "Ag 1.458 0.852 8.255", "Zn 2.895 3.319 8.269", "Ag 4.321 0.850 8.261", "Ag 5.760 3.327 8.235", "Ag 7.249 0.833 8.247", "Ag 0.005 8.320 8.281", "Ag 1.430 5.816 8.250", "Ag 2.882 -1.670 8.241", "Ag 4.311 5.802 8.254", "Ag 5.767 -1.671 8.271", "Ag 7.219 -4.173 8.249", "Ag 0.025 3.344 8.228", "Ag 2.886 1.667 10.611", "Ag 4.315 4.150 10.587", "Ag 5.831 1.667 10.611", "Ag 7.237 4.144 10.613", "Zn 0.006 6.669 10.611", "Ag 1.442 -0.841 10.636", "Ag 2.843 6.669 10.611", "Ag 4.315 -0.815 10.635", "Ag 5.757 -3.335 10.611", "Ag 7.237 -0.809 10.609", "Ag -0.017 1.667 10.611", "Ag 1.442 4.176 10.587", "Ag 0.025 -0.009 12.994", "Ag 1.458 2.483 12.968", "Zn 2.895 0.016 12.953", "Ag 4.321 2.485 12.961", "Ag 5.760 0.007 12.987", "Ag 7.249 2.502 12.975", "Ag 0.005 5.019 12.941", "Ag 1.430 7.523 12.972", "Ag 2.882 5.005 12.981", "Ag 4.311 -2.468 12.968", "Ag 5.767 5.006 12.951", "Ag 7.219 -2.496 12.973"]}, "run_times": ["r²SCAN relaxation of the perfect crystal, in the DFT code (1 atoms): 11 s on 8 vCPUs (AMD EPYC).", "r²SCAN relaxation and single point of the perfect alloy, in the DFT code, 3 runs (72 atoms): 599 to 757 s each on 16 vCPUs (AMD EPYC, Intel Xeon).", "r²SCAN relaxation and single point of the alloy, slipped on one plane, in the DFT code, 18 runs (72 atoms): 676 to 1,942 s each on 16 vCPUs (AMD EPYC, Intel Xeon).", "PBEsol search for the perfect crystal's volume, in the DFT code (1 atoms): 5 s on 8 vCPUs (AMD EPYC).", "PBEsol single points on r²SCAN's structures, in the DFT code, 7 runs (72 atoms): 191 to 573 s each on 16 vCPUs (AMD EPYC, Intel Xeon, Intel Xeon 6975P-C).", "RPBE search for the perfect crystal's volume, in the DFT code (1 atoms): 6 s on 8 vCPUs (AMD EPYC).", "RPBE single points on r²SCAN's structures, in the DFT code, 7 runs (72 atoms): 163 to 455 s each on 16 vCPUs (AMD EPYC, Intel Xeon, Intel Xeon 6975P-C)."]}